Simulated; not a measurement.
{"formula": "Tl2Ti3O7", "space_group": "P2_1/m", "property": "orbital make-up of the electronic states", "method": {"name": "r²SCAN, with Löwdin's projections of the states", "program": "our DFT code", "known_error": "In our tests on 61 crystals, our DFT code and VASP agreed within 0.05 eV on a centre and 1 point on a share nine times in ten, but another choice of orbitals often changes a share by 10 to 60% of itself, and typically moves a centre by 0.1 eV, or by 0.3 for an early metal's d and 0.7 for a metal's p."}, "notes": ["Our DFT code projects the states on free atoms' orbitals, made orthogonal by Löwdin's method, and our own script averages over energy, so counts and shares are approximate.", "A shell's centre is the mean energy of the middle 80% of its filled states, over all its element's atoms, and its marks are the means around their 10% and 90% points. Its count includes its share of the bonds, so a formally empty shell has one too.", "What a shell has below the lowest energy that is counted, as in the 2s bands of N, O and F, is left out, so its count can be short.", "Energies are from the valence-band top, and states are counted down to −12 eV, or −17 for Tl 6s. A shell may have gaps between its marks, so its centre is a mean and needn't be a level. Weight in a distant band can pull a mark far out, and the centre too.", "The shares of the highest filled and the lowest empty state are means over any states that are degenerate with them. Those within 0.3 eV can differ, since a flatter band nearby can outweigh that state.", "The rest of the states lies in shells that aren't named, such as most elements' outer s, or in no orbital, as between the atoms. Most metals' empty p shells aren't projected on, so their neighbours' counts and shares take in part of that weight.", "These states are calculated without spin–orbit coupling, which would split Tl 6p.", "The remaining notes are on the crystal's structure and ground state.", "In a wide-gap oxide of Ti, V, Nb, Ta, Mo or W, the gap in r²SCAN is typically 0 to 15% below the measured edge of absorption, by our tests."], "structure": {"cell": {"a": 9.289, "b": 3.769, "c": 10.092, "beta": 96.51}, "sites": [["Tl", "2e", 0.1161, 0.25, 0.1656], ["Tl", "2e", 0.665, 0.25, 0.0621], ["Ti", "2e", 0.1498, 0.25, 0.7019], ["Ti", "2e", 0.4728, 0.25, 0.6236], ["Ti", "2e", 0.7757, 0.25, 0.5314], ["O", "2e", 0.1159, 0.25, 0.8703], ["O", "2e", 0.2529, 0.25, 0.5128], ["O", "2e", 0.3737, 0.25, 0.7679], ["O", "2e", 0.5506, 0.25, 0.429], ["O", "2e", 0.6659, 0.25, 0.681], ["O", "2e", 0.834, 0.25, 0.3397], ["O", "2e", 0.949, 0.25, 0.6262]], "relaxed_in": "r²SCAN", "starting_structure": "a guess, made by putting other elements into another crystal's structure, and relaxing or resizing it with learned potentials"}, "values": {"filled_shells": {"Tl 6s": {"electrons_per_atom": 1.8, "centre_eV": -2.99, "lower_mark_eV": -5.2, "upper_mark_eV": -0.3}, "Tl 6p": {"electrons_per_atom": 0.6, "centre_eV": -2.73, "lower_mark_eV": -5.0, "upper_mark_eV": -0.7}, "Ti 3d": {"electrons_per_atom": 2.0, "centre_eV": -3.16, "lower_mark_eV": -4.7, "upper_mark_eV": -1.3}, "O 2p": {"electrons_per_atom": 4.9, "centre_eV": -2.35, "lower_mark_eV": -4.4, "upper_mark_eV": -0.7}}, "shares_within_0.3_eV_of_the_valence_band_top_percent": {"O 2p": 57, "Tl 6s": 31, "Ti 3d": 6, "Tl 6p": 4, "the rest": 2}, "shares_within_0.3_eV_of_the_conduction_band_bottom_percent": {"Ti 3d": 81, "Tl 6p": 11, "O 2p": 6, "the rest": 2}, "shares_of_the_highest_filled_state_percent": {"O 2p": 57, "Tl 6s": 34, "Ti 3d": 4, "Tl 6p": 4, "the rest": 1}, "shares_of_the_lowest_empty_state_percent": {"Ti 3d": 93, "O 2p": 7, "the rest": 1}}, "ground_state": {"method": "r²SCAN", "program": "our DFT code", "energy_above_hull_meV_per_atom": 0, "magnetic_order": "none"}, "run_times": {"this_property": ["Our DFT code, r²SCAN single point with density of states (24 atoms, 63 k-points, 540-point k-mesh for the density of states): 87 s on 16 vCPUs (Intel Xeon)."]}}